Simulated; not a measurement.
{"reaction": "Co(CO)2(NO) + Si2H6 → Co(SiH3)2(CO)2(NO)", "what": "Oxidative addition in the gas: the metal inserts into the Si–SiH3 bond of Si2H6.", "about": "One reaction of two uncharged molecules in the gas. The first is a precursor for atomic layer or chemical vapour deposition, a fragment of one or the product of its earlier exchanges, and the other a co-reactant, etchant, by-product or radical that it may meet. Such reactions run where doses overlap, and are only analogues of those on a surface. The reaction was listed by rule, so the same pair may react faster in another way, and its molecules may never have been made. Each is taken as a monomer, though some, such as BH3 and many of Al's, dimerise. Formulas show which atoms are joined, and no multiple bonds.", "method": {"program": "PySCF 2.15.1, in Gaussian basis sets with density fitting. Elements beyond Kr have scalar-relativistic core potentials, and lighter ones no relativity.", "search": "The learned potential OrbMol-v2 searched each molecule's shapes, conformers and spins. It sought the path from random guesses with the bonds half made, and by drawing the free molecules together, and followed each saddle down on both sides. Isomers of one complex are taken to interconvert freely.", "structures": "The lowest few forms of each molecule and the lowest path's saddles were relaxed in ωB97X-D3(BJ), in def2-TZVP with def2-SVP on C and H. So were that path's intermediates, and the reactants' complex and the deepest one where the potential binds them by over 34 kJ/mol, in one whole spin. That functional also gave the harmonic vibrations (by finite differences), the dipoles, the Mayer bond orders and the Hirshfeld charges, whose free atoms are spherical, spin-restricted Hartree–Fock ones.", "energies": "Single points on those structures in def2-TZVPD, with no counterpoise correction. ωB97M-V is the main method, and each molecule has the spin that is lowest in it. Open shells are unrestricted, and so is a singlet saddle, pair's complex or molecule with a partly filled d shell, where ωB97X-D3(BJ) finds that lower. Those states were tested for stability only in that functional, from which the others start. The d⁰ molecules of Cr, Ru and Os were tested too, unless a doubt says otherwise, but are taken as open shells only where all four functionals prefer that by 8 kJ/mol or more, since exact exchange favours it. Other singlet molecules are restricted and untested. r²SCAN has no exact exchange, and usually puts barriers too low. Spin–orbit coupling is left out, but for the levels of free O, OH and halogen atoms, which are from separate first-order PBE0 runs in our DFT code.", "thermal_terms": "Ideal gases at 1 bar, of rigid rotors with unscaled harmonic vibrations, each in one conformer. The entropy of modes under about 100 cm⁻¹ is damped by Grimme's formula. All the methods share these terms.", "rates": "Transition-state theory from the free reactants over each saddle, with Eckart's tunnelling. That is in series with their meeting, as hard spheres 5 Å across, and with the products' parting, by detailed balance with such a meeting (or for a single product, with its falling apart at kT/h). They're forward rates, in the limit of high pressure, with any complex in a steady state. An error of 10 kJ/mol changes one eightfold at 300 °C. The shared entropies' error can be tenfold too, and isn't in the spread."}, "known_errors": ["Against measurements on small molecules, ωB97M-V missed three of our five marks. Its reaction enthalpies are off by 7 kJ/mol on average (8%) in 27 cases with no transition metal, which passed, and by 20 (24%) in 14 with one, which missed. Its 16 rates of abstraction are off threefold on average, which passed. Its 12 other rates are off twentyfold, and their changes between like cases by 106%, which missed. The worst are its only two of transition metals: Ti(NMe2)4 with NH3 is ten million times too slow, for no known reason, and Fe(CO)4 with H2, which changes spin, 20,000 times too fast. Its 20 activation energies are off by 7 kJ/mol (42%), which missed. In that order CCSD(T), which lacks that Ti case, is off by 6%, 16%, elevenfold, eightfold and 21%. Four more cases have no calculated rate. Nearly all the rates are of silanes and germanes, and none is of Mo, W, Ru, Rh or Ir, nor of an exchange between centres, a silylation, an addition to an oxo or a transfer of O.", "In 47 random cases with a rate, most of them small, a separate search from other random starts gave one over ten times higher in 1 (2%), by 300,000 times, and over ten times lower in 2.", "DFT refines only the potential's lowest saddle for a stage, unless that fails. "], "molecules": {"Co(CO)2(NO)": {"spin": "singlet", "charges_e": ["Co +0.10"], "dipole_D": 2.13, "symmetry_number": 1}, "Si2H6": {"spin": "singlet", "reacting_bonds": ["Si–Si 2.33 Å, order 0.95"], "charges_e": ["Si +0.20"], "dipole_D": 0.0, "symmetry_number": 6}, "Co(SiH3)2(CO)2(NO)": {"spin": "singlet", "reacting_bonds": ["Co–Si 2.30 Å, order 0.76"], "charges_e": ["Co -0.08"], "dipole_D": 0.35, "symmetry_number": 2}}, "the_parted_bond_in_the_product": "Si–Si 4.58 Å, order 0.03", "reaction_enthalpy_at_298_K_kJ_mol": {"ωB97M-V": -66.6, "PW6B95-D3(BJ)": -67.9, "PBE0-D3(BJ)": -82.9, "r²SCAN-D4": -128.2, "range": "61.6 kJ/mol, 71% of their mean size", "signs": "agree"}, "of_which_zero_point_kJ_mol": 12.3, "reaction_entropy_at_298_K_J_mol_K": -179.5, "ωB97M-V_reaction_free_energy_at_1_bar_kJ_mol": {"100 °C": 1.4, "200 °C": 20.8, "300 °C": 40.4, "400 °C": 59.9}, "paths": [{"whole_spin": "singlet", "tries": 176, "path": "The lowest found. A lower one may exist.", "stages": [{"imaginary_mode_cm-1": "166i", "enthalpy_over_the_free_reactants_at_298_K_kJ_mol": {"ωB97M-V": -2.6, "PW6B95-D3(BJ)": -9.5, "PBE0-D3(BJ)": -13.2, "r²SCAN-D4": -31.8, "range": "29.2 kJ/mol, 205% of their mean size", "signs": "agree"}, "of_which_zero_point_kJ_mol": 5.1, "entropy_at_298_K_J_mol_K": -168.9, "parting": ["Si–Si 2.38 Å, order 0.82"], "forming": ["Co–Si 2.79 Å, order 0.24", "Co–Si 2.57 Å, order 0.32"], "charge_on_the_first_reactants_atoms_e": -0.05, "spin_on_them": 0.03, "structure_Å": "Co 0.00 0.00 0.00; C 1.04 1.35 0.65; O 1.70 2.11 1.19; C 1.15 -1.36 -0.45; O 1.89 -2.21 -0.63; N -1.04 -0.42 1.32; O -1.29 -0.65 2.44; Si 0.72 1.43 -2.28; H 2.07 0.85 -2.05; H 0.59 1.56 -3.76; H 0.61 2.79 -1.72; Si -1.29 0.16 -2.22; H -2.15 1.22 -2.81; H -1.08 -0.93 -3.21; H -1.99 -0.37 -1.03"}, {"imaginary_mode_cm-1": "89i", "enthalpy_over_the_free_reactants_at_298_K_kJ_mol": {"ωB97M-V": -3.8, "PW6B95-D3(BJ)": -9.9, "PBE0-D3(BJ)": -21.4, "r²SCAN-D4": -54.8, "range": "51.0 kJ/mol, 227% of their mean size", "signs": "agree"}, "of_which_zero_point_kJ_mol": 12.9, "entropy_at_298_K_J_mol_K": -186.4, "parting": ["Si–Si 3.67 Å, order 0.00"], "forming": ["Co–Si 2.27 Å, order 0.71", "Co–Si 2.31 Å, order 0.69"], "other_bonds_between_the_two": ["C–Si 2.61 Å, order 0.19", "N–Si 2.91 Å, order 0.15", "N–Si 2.63 Å, order 0.20"], "charge_on_the_first_reactants_atoms_e": 0.01, "structure_Å": "Co 0.00 0.00 0.00; C -0.19 -0.86 1.52; O -0.28 -1.36 2.54; C -1.18 1.31 0.45; O -1.88 2.15 0.75; N 0.42 0.29 -1.55; O 0.80 0.53 -2.60; Si 1.96 0.76 0.87; H 2.57 1.76 -0.04; H 2.94 -0.34 1.06; H 1.78 1.42 2.20; Si 0.40 -2.18 -0.65; H 1.17 -2.92 0.38; H 1.19 -2.21 -1.91; H -0.89 -2.89 -0.89"}], "lowest_complexes_found": [{"what": "the reactants' complex", "enthalpy_over_the_free_reactants_at_298_K_kJ_mol": {"ωB97M-V": -60.0, "PW6B95-D3(BJ)": -60.6, "PBE0-D3(BJ)": -69.4, "r²SCAN-D4": -94.4, "range": "34.4 kJ/mol, 48% of their mean size", "signs": "agree"}, "entropy_at_298_K_J_mol_K": -163.3, "parting": ["Si–Si 2.32 Å, order 0.93"], "forming": ["Co–Si 2.53 Å, order 0.39", "Co–Si 3.42 Å, order 0.05"], "other_bonds_between_the_two": ["Co–H 1.65 Å, order 0.33"], "charge_on_the_first_reactants_atoms_e": -0.03, "spin_on_them": 0.0}, {"what": "an intermediate with both the old and the new bonds", "enthalpy_over_the_free_reactants_at_298_K_kJ_mol": {"ωB97M-V": -48.5, "PW6B95-D3(BJ)": -49.2, "PBE0-D3(BJ)": -59.9, "r²SCAN-D4": -100.6, "range": "52.1 kJ/mol, 81% of their mean size", "signs": "agree"}, "entropy_at_298_K_J_mol_K": -178.0, "parting": ["Si–Si 2.76 Å, order 0.32"], "forming": ["Co–Si 2.32 Å, order 0.67", "Co–Si 2.31 Å, order 0.66"], "charge_on_the_first_reactants_atoms_e": 0.08, "spin_on_them": 0.0}]}], "rates": {"°C": [100, 200, 300, 400], "log10_rate_constant_cm3_per_molecule_and_s": {"ωB97M-V": [-15.8, -15.8, -15.7, -15.7], "PW6B95-D3(BJ)": [-14.9, -15.1, -15.2, -15.2], "PBE0-D3(BJ)": [-13.7, -14.0, -14.3, -14.4], "r²SCAN-D4": [-10.9, -11.7, -12.2, -12.6], "range": [4.9, 4.1, 3.5, 3.1]}, "ωB97M-V_log10_chance_per_collision": [-6.3, -6.3, -6.4, -6.4], "ωB97M-V_limited_at_300_°C_by": "a saddle", "ωB97M-V_tunnelling_factor_at_the_highest_saddle": [1.0, 1.0, 1.0, 1.0]}, "doubts": ["A single product has to lose its energy in collisions, so at a reactor's low pressure the rate can be far lower, or the product may fall apart in another way.", "Some of these results are doubtful; see the notes after them."], "notes_on_the_results": {"doubts": ["Co(CO)2(NO) mixes spins (⟨S²⟩ is 1.15 in ωB97M-V, for 0), so one determinant describes it poorly, and nothing was projected out.", "Co(SiH3)2(CO)2(NO) mixes spins (⟨S²⟩ is 0.12 in ωB97M-V, for 0), so one determinant describes it poorly, and nothing was projected out.", "The singlet saddle mixes spins (⟨S²⟩ is 1.00 in ωB97M-V, for 0), so one determinant describes it poorly, and nothing was projected out.", "A complex mixes spins (⟨S²⟩ is 0.88 in ωB97M-V, for 0), so one determinant describes it poorly, and nothing was projected out.", "A complex mixes spins (⟨S²⟩ is 0.24 in ωB97M-V, for 0), so one determinant describes it poorly, and nothing was projected out.", "Its highest saddle lies below the free reactants in electronic energy, where transition-state theory overstates the rate. No barrier was sought on the way into the complex before it.", "The product's values are for its lowest isomer, whose new ligands are 172° apart. The path may end in a higher isomer that has them side by side, and no way between the two was sought."]}, "run_times": ["search over shapes, conformers and spins, with the learned potential OrbMol-v2, 3 runs (7 to 15 atoms): 16 to 60 s each on 4 vCPUs (AMD EPYC, Intel Xeon).", "ωB97X-D3(BJ) relaxations and vibrations, and single points in four functionals, in PySCF, 2 runs (7 to 15 atoms): 917 to 5,354 s each on 16 vCPUs (Intel Xeon).", "ωB97X-D3(BJ) relaxations and vibrations, and single points in four functionals, in PySCF (8 atoms): 60 s on 4 vCPUs (AMD EPYC).", "search for a reaction's path, with the learned potential OrbMol-v2, 2 runs (15 atoms): 572 to 636 s each on 16 vCPUs (AMD EPYC).", "ωB97X-D3(BJ) saddle search and vibrations, and single points in four functionals, in PySCF, 2 runs (15 atoms): 831 to 2,943 s each on 16 vCPUs (AMD EPYC, Intel Xeon).", "ωB97X-D3(BJ) relaxation of a complex, its vibrations, and single points in four functionals, in PySCF, 2 runs (15 atoms): 2,060 to 2,199 s each on 16 vCPUs (AMD EPYC)."]}